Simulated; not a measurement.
{"series": "Paramagnetic pairs with C on a site of Ge in germanium, at the charge 0", "what_changes": "its partner (a small v is a vacancy)", "about": "These values are gathered from the members' own records, and the series may have further members that aren't given here. A pair of members is compared in the methods that have both. The methods disagree on it if two put it in opposite orders, each by more than any stated margin, and it's otherwise too close to tell if one is within that margin. Signs are counted likewise. A percentage is null where the mean size is within the margin. Agreement between methods doesn't show that they're right.", "quantities": [{"quantity": "the principal hyperfine coupling of ⁷³Ge, for the shell and along the axis where it's largest in HSE06, in MHz", "methods_and_checks": ["These are calculated by DFT in VASP, in HSE06, a dielectric-dependent PBE0, r²SCAN and PBEsol, all at HSE06's static structure, with no spin–orbit coupling. Even in the hybrids, a small isotropic part can be off by tens of per cent or more for that reason, as each record's tests on radicals show. Each cell has one k-point. For the same spin density a coupling goes as 1/S. Against measured couplings, HSE06's median error in size was 7% for nuclei other than transition-metal guests' own, which passed our check, and 39% for those, which missed it: d³ and d⁵ ions were too small, and the d⁷ and d⁸ ions of Co, Ni and Cu too large."], "members": [{"member": "Bi_Ge, S = 1/2", "HSE06": -26.2, "DD-PBE0": -22.1, "r²SCAN": -26.5, "PBEsol": -19.1}, {"member": "H_i, S = 1/2", "HSE06": -124.0, "DD-PBE0": -99.1, "r²SCAN": -119.0, "PBEsol": -83.7}, {"member": "N_Ge, S = 1/2", "HSE06": -19.5, "DD-PBE0": -16.2, "r²SCAN": -19.7, "PBEsol": -13.8}], "agreement": {"margin": 1.0, "all methods": {"on_each_member's_sign": {"agree": 3, "disagree": 0}, "on_each_pair's_order": {"agree": 3, "disagree": 0}}, "DD-PBE0 against HSE06": {"on_each_member's_sign": {"agree": 3, "disagree": 0}, "on_each_pair's_order": {"agree": 3, "disagree": 0}, "mean_difference": 10.8, "mean_absolute_difference_as_percent_of_the_mean_size": 19.0, "mean_absolute_difference_in_changes_between_members_as_percent_of_their_mean_size": 20.7}, "r²SCAN against HSE06": {"on_each_member's_sign": {"agree": 3, "disagree": 0}, "on_each_pair's_order": {"agree": 3, "disagree": 0}, "mean_difference": 1.5, "mean_absolute_difference_as_percent_of_the_mean_size": 3.2, "mean_absolute_difference_in_changes_between_members_as_percent_of_their_mean_size": 5.1}, "PBEsol against HSE06": {"on_each_member's_sign": {"agree": 3, "disagree": 0}, "on_each_pair's_order": {"agree": 3, "disagree": 0}, "mean_difference": 17.7, "mean_absolute_difference_as_percent_of_the_mean_size": 31.3, "mean_absolute_difference_in_changes_between_members_as_percent_of_their_mean_size": 33.1}}}]}